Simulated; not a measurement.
{"reaction": "Ir(EtCp)(CO)2 + H → Ir(cyclo[C(CH2CH2)CHCHCHCH])(CO)2 + H2", "what": "Abstraction in the gas: H takes H from C.", "abbreviations": {"EtCp": "ethylcyclopentadienyl, C7H9"}, "about": "One reaction of two uncharged molecules in the gas. The first is a precursor for atomic layer or chemical vapour deposition, a fragment of one or the product of its earlier exchanges, and the other a co-reactant, etchant, by-product or radical that it may meet. Such reactions run where doses overlap, and are only analogues of those on a surface. The reaction was listed by rule, so the same pair may react faster in another way, and its molecules may never have been made. Each is taken as a monomer, though some, such as BH3 and many of Al's, dimerise. Formulas show which atoms are joined, and no multiple bonds.", "method": {"program": "PySCF 2.15.1, in Gaussian basis sets with density fitting. Elements beyond Kr have scalar-relativistic core potentials, and lighter ones no relativity.", "search": "The learned potential OrbMol-v2 searched each molecule's shapes, conformers and spins. It sought the path from random guesses with the bonds half made, and by drawing the free molecules together, and followed each saddle down on both sides. Isomers of one complex are taken to interconvert freely.", "structures": "The lowest few forms of each molecule and the lowest path's saddles were relaxed in ωB97X-D3(BJ), in def2-TZVP with def2-SVP on C and H. So were that path's intermediates, and the reactants' complex and the deepest one where the potential binds them by over 34 kJ/mol, in one whole spin. That functional also gave the harmonic vibrations (by finite differences), the dipoles, the Mayer bond orders and the Hirshfeld charges, whose free atoms are spherical, spin-restricted Hartree–Fock ones.", "energies": "Single points on those structures in def2-TZVPD, with no counterpoise correction. ωB97M-V is the main method, and each molecule has the spin that is lowest in it. Open shells are unrestricted, and so is a singlet saddle, pair's complex or molecule with a partly filled d shell, where ωB97X-D3(BJ) finds that lower. Those states were tested for stability only in that functional, from which the others start. The d⁰ molecules of Cr, Ru and Os were tested too, unless a doubt says otherwise, but are taken as open shells only where all four functionals prefer that by 8 kJ/mol or more, since exact exchange favours it. Other singlet molecules are restricted and untested. r²SCAN has no exact exchange, and usually puts barriers too low. Spin–orbit coupling is left out, but for the levels of free O, OH and halogen atoms, which are from separate first-order PBE0 runs in our DFT code.", "thermal_terms": "Ideal gases at 1 bar, of rigid rotors with unscaled harmonic vibrations, each in one conformer. The entropy of modes under about 100 cm⁻¹ is damped by Grimme's formula. All the methods share these terms.", "rates": "Transition-state theory from the free reactants over each saddle, with Eckart's tunnelling. That is in series with their meeting, as hard spheres 5 Å across, and with the products' parting, by detailed balance with such a meeting (or for a single product, with its falling apart at kT/h). They're forward rates, in the limit of high pressure, with any complex in a steady state. An error of 10 kJ/mol changes one eightfold at 300 °C. The shared entropies' error can be tenfold too, and isn't in the spread."}, "known_errors": ["Against measurements on small molecules, ωB97M-V missed three of our five marks. Its reaction enthalpies are off by 7 kJ/mol on average (8%) in 27 cases with no transition metal, which passed, and by 20 (24%) in 14 with one, which missed. Its 16 rates of abstraction are off threefold on average, which passed. Its 12 other rates are off twentyfold, and their changes between like cases by 106%, which missed. The worst are its only two of transition metals: Ti(NMe2)4 with NH3 is ten million times too slow, for no known reason, and Fe(CO)4 with H2, which changes spin, 20,000 times too fast. Its 20 activation energies are off by 7 kJ/mol (42%), which missed. In that order CCSD(T), which lacks that Ti case, is off by 6%, 16%, elevenfold, eightfold and 21%. Four more cases have no calculated rate. Nearly all the rates are of silanes and germanes, and none is of Mo, W, Ru, Rh or Ir, nor of an exchange between centres, a silylation, an addition to an oxo or a transfer of O.", "In 47 random cases with a rate, most of them small, a separate search from other random starts gave one over ten times higher in 1 (2%), by 300,000 times, and over ten times lower in 2.", "DFT refines only the potential's lowest saddle for a stage, unless that fails. "], "molecules": {"Ir(EtCp)(CO)2": {"spin": "singlet", "reacting_bonds": ["C–H 1.10 Å, order 0.97"], "charges_e": ["Ir +0.04", "C -0.12"], "dipole_D": 3.84, "symmetry_number": 1}, "H": {"spin": "doublet", "dipole_D": 0.0, "symmetry_number": 1}, "Ir(cyclo[C(CH2CH2)CHCHCHCH])(CO)2": {"spin": "doublet", "charges_e": ["Ir +0.04"], "dipole_D": 3.8, "symmetry_number": 1}, "H2": {"spin": "singlet", "reacting_bonds": ["H–H 0.76 Å, order 1.00"], "dipole_D": 0.0, "symmetry_number": 2}}, "reaction_enthalpy_at_298_K_kJ_mol": {"ωB97M-V": -7.5, "PW6B95-D3(BJ)": -9.8, "PBE0-D3(BJ)": -5.7, "r²SCAN-D4": -25.9, "range": "20.2 kJ/mol, 165% of their mean size", "signs": "agree"}, "of_which_zero_point_kJ_mol": -13.3, "reaction_entropy_at_298_K_J_mol_K": 24.2, "ωB97M-V_reaction_free_energy_at_1_bar_kJ_mol": {"100 °C": -16.7, "200 °C": -19.6, "300 °C": -22.7, "400 °C": -25.9}, "paths": [{"whole_spin": "doublet", "tries": 224, "path": "The lowest found. A lower one may exist.", "stages": [{"saddle_between": "the reactants' complex and the products' complex, by descents on the potential, whose saddle is like this one", "imaginary_mode_cm-1": "1385i", "enthalpy_over_the_free_reactants_at_298_K_kJ_mol": {"ωB97M-V": 37.3, "PW6B95-D3(BJ)": 29.2, "PBE0-D3(BJ)": 25.2, "r²SCAN-D4": 9.0, "range": "28.3 kJ/mol, 112% of their mean size", "signs": "agree"}, "of_which_zero_point_kJ_mol": -6.8, "entropy_at_298_K_J_mol_K": -98.3, "parting": ["C–H 1.39 Å, order 0.43"], "forming": ["H–H 0.93 Å, order 0.56"], "charge_on_the_first_reactants_atoms_e": 0.03, "spin_on_them": 0.62, "structure_Å": "Ir 0.00 0.00 0.00; C 1.42 3.08 1.73; H 1.42 4.15 2.00; H 1.51 2.90 0.65; H 2.67 2.70 2.21; C 0.39 2.25 2.45; H -0.62 2.67 2.26; H 0.54 2.33 3.54; C 0.38 0.79 2.07; C 1.50 -0.01 1.71; H 2.53 0.33 1.62; C 1.02 -1.34 1.47; H 1.63 -2.19 1.18; C -0.39 -1.38 1.78; H -1.03 -2.26 1.73; C -0.78 -0.07 2.14; H -1.79 0.25 2.42; C -0.65 1.48 -0.91; O -1.05 2.42 -1.44; C 0.15 -0.91 -1.62; O 0.25 -1.49 -2.60; H 3.48 2.44 2.58"}], "lowest_complexes_found": [{"what": "the reactants' complex", "enthalpy_over_the_free_reactants_at_298_K_kJ_mol": {"ωB97M-V": -108.0, "PW6B95-D3(BJ)": -106.6, "PBE0-D3(BJ)": -107.4, "r²SCAN-D4": -121.3, "range": "14.7 kJ/mol, 13% of their mean size", "signs": "agree"}, "entropy_at_298_K_J_mol_K": -95.8, "parting": ["C–H 1.10 Å, order 0.97"], "forming": ["H–H 3.57 Å, order 0.00"], "other_bonds_between_the_two": ["Ir–H 1.59 Å, order 0.85"], "charge_on_the_first_reactants_atoms_e": 0.04, "spin_on_them": 1.0}]}], "rates": {"°C": [100, 200, 300, 400], "log10_rate_constant_cm3_per_molecule_and_s": {"ωB97M-V": [-16.2, -15.1, -14.4, -13.8], "PW6B95-D3(BJ)": [-15.1, -14.2, -13.6, -13.2], "PBE0-D3(BJ)": [-14.5, -13.8, -13.3, -12.9], "r²SCAN-D4": [-12.3, -12.0, -11.8, -11.6], "range": [3.9, 3.1, 2.6, 2.2]}, "ωB97M-V_log10_chance_per_collision": [-7.5, -6.5, -5.8, -5.3], "ωB97M-V_limited_at_300_°C_by": "a saddle", "ωB97M-V_tunnelling_factor_at_the_highest_saddle": [3.9, 2.3, 1.7, 1.5]}, "run_times": ["search over shapes, conformers and spins, with the learned potential OrbMol-v2, 3 runs (2 to 21 atoms): 12 to 194 s each on 4 vCPUs (AMD EPYC, Intel Xeon).", "ωB97X-D3(BJ) relaxations and vibrations, and single points in four functionals, in PySCF, 2 runs (20 to 21 atoms): 3,504 to 6,555 s each on 8 vCPUs (AMD EPYC).", "ωB97X-D3(BJ) relaxations and vibrations, and single points in four functionals, in PySCF, 2 runs (1 to 2 atoms): 3 to 8 s each on 4 vCPUs (AMD EPYC).", "search for a reaction's path, with the learned potential OrbMol-v2, 2 runs (22 atoms): 662 to 1,029 s each on 16 vCPUs (AMD EPYC).", "ωB97X-D3(BJ) saddle search and vibrations, and single points in four functionals, in PySCF (22 atoms): 3,304 s on 8 vCPUs (Intel Xeon).", "ωB97X-D3(BJ) relaxation of a complex, its vibrations, and single points in four functionals, in PySCF (22 atoms): 5,345 s on 8 vCPUs (AMD EPYC)."]}